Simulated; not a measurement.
{"formula": "Rb2Zn3Se4", "space_group": "Ibam", "property": "Bader charges", "method": {"name": "r²SCAN+rVV10, with Bader's analysis of the density", "program": "our DFT code", "known_error": "In our tests on over 100 crystals, our DFT code's and VASP's mean charges of an element differed by 0.01 e in the median, and by about 0.3 e at most, in perchlorates, where our DFT code's match a calculation with all the electrons."}, "notes": ["A Bader charge is not an oxidation state: in a salt it's usually smaller, and in an alloy it also counts how the atoms share the space.", "Our own script averages the atoms' charges, and gives any maximum of the density on a bond between two like atoms of a non-metal or metalloid to those atoms.", "The remaining notes are on the crystal's structure and ground state.", "The gap in r²SCAN+rVV10 is typically 20 to 30% too narrow, by our tests."], "values": {"mean_charges_e": {"Rb": 0.81, "Zn": 0.8, "Se": -1.0}, "mean_basin_volumes_Å3": {"Rb": 27.5, "Zn": 14.4, "Se": 34.7}}, "structure": {"cell": {"a": 5.91, "b": 11.535, "c": 13.903}, "sites": [["Rb", "8j", 0.2321, 0.3782, 0], ["Zn", "4a", 0, 0, 0.25], ["Zn", "8g", 0, 0.2717, 0.25], ["Se", "16k", 0.2257, 0.1308, 0.1473]], "relaxed_in": "r²SCAN+rVV10", "starting_structure": "a guess, made by putting other elements into another crystal's structure, and relaxing or resizing it with learned potentials"}, "ground_state": {"method": "r²SCAN+rVV10", "program": "our DFT code", "energy_above_hull_meV_per_atom": 0, "magnetic_order": "none"}, "run_times": {"this_property": ["Our DFT code, r²SCAN+rVV10 single point with Bader charges (18 atoms, 80 k-points): 21 s on 16 vCPUs (Intel Xeon)."]}}